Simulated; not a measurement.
{"formula": "Ba5Ru3O12", "space_group": "Pnma", "property": "Bader charges", "method": {"name": "r²SCAN, with Bader's analysis of the density", "program": "our DFT code", "known_error": "In our tests on over 100 crystals, our DFT code's and VASP's mean charges of an element differed by 0.01 e in the median, and by about 0.3 e at most, in perchlorates, where our DFT code's match a calculation with all the electrons."}, "notes": ["Sites are numbered by element in the order of the structure's list, and are given only where an element's atoms differ by 0.05 e or more.", "A Bader charge is not an oxidation state: in a salt it's usually smaller, and in an alloy it also counts how the atoms share the space.", "Our own script averages the atoms' charges, and gives any maximum of the density on a bond between two like atoms of a non-metal or metalloid to those atoms.", "The remaining notes are on the crystal's structure and ground state.", "r²SCAN can choose the wrong magnetic order, or give one to a crystal that really has none."], "caution": "The crystal's structure or ground state is in some doubt; see the notes after the results.", "structure": {"cell": {"a": 10.93, "b": 5.883, "c": 19.743}, "sites": [["Ba", "4c", 0.0255, 0.25, 0.0734], ["Ba", "4c", 0.0447, 0.25, 0.6763], ["Ba", "4c", 0.1841, 0.25, 0.8694], ["Ba", "4c", 0.1986, 0.25, 0.2453], ["Ba", "4c", 0.3873, 0.25, 0.0301], ["Ru", "4c", 0.1938, 0.25, 0.4301], ["Ru", "4c", 0.2838, 0.25, 0.5573], ["Ru", "4c", 0.3784, 0.25, 0.6727], ["O", "4c", 0.1086, 0.25, 0.5231], ["O", "4c", 0.2815, 0.25, 0.7522], ["O", "4c", 0.3089, 0.25, 0.3597], ["O", "4c", 0.4637, 0.25, 0.5802], ["O", "8d", 0.0177, 0.5205, 0.205], ["O", "8d", 0.0965, 0.0164, 0.3954], ["O", "8d", 0.1924, 0.5258, 0.9836], ["O", "8d", 0.2429, 0.5158, 0.1295]], "relaxed_in": "r²SCAN", "starting_structure": "a guess, made by putting other elements into another crystal's structure, and relaxing or resizing it with learned potentials"}, "values": {"mean_charges_e": {"Ba": 1.61, "Ru": 1.88, "O": -1.14}, "charges_of_unlike_sites_e": {"Ru1": 1.98, "Ru2": 1.72, "Ru3": 1.95, "O1": -1.17, "O2": -1.16, "O3": -1.12, "O4": -1.16, "O5": -1.1, "O6": -1.12, "O7": -1.16, "O8": -1.17}, "mean_basin_volumes_Å3": {"Ba": 23.8, "Ru": 9.9, "O": 13.9}}, "ground_state": {"method": "r²SCAN", "program": "our DFT code", "energy_above_hull_meV_per_atom": 0, "magnetic_order": "antiferromagnetic"}, "notes_on_the_results": {"notes": ["The remaining notes are on the crystal's structure and ground state.", "Without a U, the gap in r²SCAN of a compound with moments on an open d shell can be several times too narrow.", "The ground state leaves out spin–orbit coupling, which is strong on Ru, and can change or remove the moments, and with them the order and any gap."]}, "run_times": {"this_property": ["Our DFT code, r²SCAN single point with Bader charges (80 atoms, 36 k-points, spin-polarised): 12 min on 16 vCPUs (AMD EPYC)."]}}